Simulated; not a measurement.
{"series": "The slip by 1/2[1 -1 0] on (1 1 1), in the shuffle set in zinc-blende AlSb, by free carriers", "what_changes": "the free carriers", "about": "These values are gathered from the members' own records, and the series may have further members that aren't given here. A pair of members is compared in the methods that have both. The methods disagree on it if two put it in opposite orders, each by more than any stated margin, and it's otherwise too close to tell if one is within that margin. Signs are counted likewise. A percentage is null where the mean size is within the margin. Agreement between methods doesn't show that they're right.", "quantities": [{"quantity": "the highest energy on the straight path, in mJ/m²", "methods_and_checks": [{"for": ["10×10²⁰ free electrons per cm³", "2×10²⁰ free electrons per cm³", "2×10²⁰ free holes per cm³", "10×10²⁰ free holes per cm³"], "about": "r²SCAN relaxed a member in the DFT code, with plane waves and PAW, and any other functional is a single point on that structure, scaled to its own volume but for HSE06 and TASK. The carriers have a uniform background of opposite charge in place of dopants, in the neutral crystal's lattice. The smearing weakens their binding, and a deep level can draw only on the carriers of this short cell. The energy of slip hasn't been checked against measurements. The effect of strain or of carriers hasn't been checked against measurements."}, {"for": ["none"], "about": "r²SCAN relaxed a member in the DFT code, with plane waves and PAW, and any other functional is a single point on that structure, scaled to its own volume but for HSE06 and TASK. The energy of slip hasn't been checked against measurements."}], "members": [{"member": "10×10²⁰ free electrons per cm³", "r2SCAN": 715.0, "HSE06": 717.0, "PBEsol": 576.0, "LDA": 603.0}, {"member": "2×10²⁰ free electrons per cm³", "r2SCAN": 953.0, "HSE06": 960.0, "PBEsol": 767.0, "LDA": 797.0}, {"member": "none", "r2SCAN": 1011.0, "HSE06": 1021.0, "PBEsol": 817.0, "LDA": 847.0}, {"member": "2×10²⁰ free holes per cm³", "r2SCAN": 1001.0, "HSE06": 1008.0, "PBEsol": 808.0, "LDA": 839.0}, {"member": "10×10²⁰ free holes per cm³", "r2SCAN": 939.0, "HSE06": 934.0, "PBEsol": 750.0, "LDA": 780.0}], "agreement": {"margin": 5.0, "all methods": {"on_each_member's_sign": {"agree": 5, "disagree": 0}, "on_each_pair's_order": {"agree": 10, "disagree": 0}}, "HSE06 against r2SCAN": {"on_each_member's_sign": {"agree": 5, "disagree": 0}, "on_each_pair's_order": {"agree": 10, "disagree": 0}, "mean_difference": 4.2, "mean_absolute_difference_as_percent_of_the_mean_size": 0.7, "mean_absolute_difference_in_changes_between_members_as_percent_of_their_mean_size": 5.4}, "PBEsol against r2SCAN": {"on_each_member's_sign": {"agree": 5, "disagree": 0}, "on_each_pair's_order": {"agree": 10, "disagree": 0}, "mean_difference": -180.0, "mean_absolute_difference_as_percent_of_the_mean_size": 19.5, "mean_absolute_difference_in_changes_between_members_as_percent_of_their_mean_size": 17.9}, "LDA against r2SCAN": {"on_each_member's_sign": {"agree": 5, "disagree": 0}, "on_each_pair's_order": {"agree": 10, "disagree": 0}, "mean_difference": -151.0, "mean_absolute_difference_as_percent_of_the_mean_size": 16.3, "mean_absolute_difference_in_changes_between_members_as_percent_of_their_mean_size": 16.8}}}, {"quantity": "the highest energy on the path that relaxes sideways, in mJ/m²", "methods_and_checks": [{"for": ["10×10²⁰ free electrons per cm³", "2×10²⁰ free electrons per cm³", "2×10²⁰ free holes per cm³", "10×10²⁰ free holes per cm³"], "about": "r²SCAN relaxed a member in the DFT code, with plane waves and PAW, and any other functional is a single point on that structure, scaled to its own volume but for HSE06 and TASK. The carriers have a uniform background of opposite charge in place of dopants, in the neutral crystal's lattice. The smearing weakens their binding, and a deep level can draw only on the carriers of this short cell. The energy of slip hasn't been checked against measurements. The effect of strain or of carriers hasn't been checked against measurements."}, {"for": ["none"], "about": "r²SCAN relaxed a member in the DFT code, with plane waves and PAW, and any other functional is a single point on that structure, scaled to its own volume but for HSE06 and TASK. The energy of slip hasn't been checked against measurements."}], "members": [{"member": "10×10²⁰ free electrons per cm³", "r2SCAN": 633.0, "HSE06": 632.0, "PBEsol": 477.0, "LDA": 500.0}, {"member": "2×10²⁰ free electrons per cm³", "r2SCAN": 869.0, "HSE06": 874.0, "PBEsol": 677.0, "LDA": 703.0}, {"member": "none", "r2SCAN": 931.0, "HSE06": 941.0, "PBEsol": 733.0, "LDA": 760.0}, {"member": "2×10²⁰ free holes per cm³", "r2SCAN": 922.0, "HSE06": 930.0, "PBEsol": 726.0, "LDA": 753.0}, {"member": "10×10²⁰ free holes per cm³", "r2SCAN": 872.0, "HSE06": 870.0, "PBEsol": 679.0, "LDA": 706.0}], "agreement": {"margin": 5.0, "all methods": {"on_each_member's_sign": {"agree": 5, "disagree": 0}, "on_each_pair's_order": {"agree": 9, "disagree": 0, "too_close_to_tell": 1}}, "HSE06 against r2SCAN": {"on_each_member's_sign": {"agree": 5, "disagree": 0}, "on_each_pair's_order": {"agree": 9, "disagree": 0, "too_close_to_tell": 1}, "mean_difference": 4.0, "mean_absolute_difference_as_percent_of_the_mean_size": 0.6, "mean_absolute_difference_in_changes_between_members_as_percent_of_their_mean_size": 5.1}, "PBEsol against r2SCAN": {"on_each_member's_sign": {"agree": 5, "disagree": 0}, "on_each_pair's_order": {"agree": 9, "disagree": 0, "too_close_to_tell": 1}, "mean_difference": -187.0, "mean_absolute_difference_as_percent_of_the_mean_size": 22.1, "mean_absolute_difference_in_changes_between_members_as_percent_of_their_mean_size": 13.6}, "LDA against r2SCAN": {"on_each_member's_sign": {"agree": 5, "disagree": 0}, "on_each_pair's_order": {"agree": 9, "disagree": 0, "too_close_to_tell": 1}, "mean_difference": -161.0, "mean_absolute_difference_as_percent_of_the_mean_size": 19.0, "mean_absolute_difference_in_changes_between_members_as_percent_of_their_mean_size": 12.2}}}]}